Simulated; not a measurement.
{"property": "ideal shear strength", "host": "Bi2O2Se", "host_structure": "anti-ThCr2Si2-type", "load": "shear on (0 1 0) along [1 0 0]", "series": ["Ideal strengths of anti-ThCr2Si2-type Bi2O2Se", "The ideal strength of anti-ThCr2Si2-type crystals in shear on (0 1 0) along [1 0 0]"], "definition": "The crystal's (0 1 0) planes, whose normal is z, are sheared evenly towards [1 0 0], which is x, with its atoms and the other five stresses relaxed. The ideal strength is the first peak of the true stress against the engineering strain, along a path that keeps the cell's periodicity and the symmetry that the load leaves. It is an upper bound for a crystal with no defects, and real ones usually fail far below it.", "method": "r²SCAN, PBEsol and RPBE each relaxed the crystal and followed its own path, in VASP 6.6.1 (a patched build), in a cell of 5 atoms with 256 k-points and Gaussian smearing of 0.07 eV. All values are from plane waves to 600 eV and the PAW datasets Bi_d_GW, O_GW_new and Se_GW. Stresses were corrected for the basis's Pulay stress. An optimiser of ours relaxed whatever the load's symmetry leaves free, until what was left should change the stress by about 1% or 0.02 GPa, though a point, even the peak, can be some 6% high where the crystal is about to give way. The highest point was then nudged, within that symmetry, and relaxed again more tightly. A fall of under 2% or 0.03 GPa isn't counted as a peak. The peak is the highest calculated point, so its strain can be off by half a step, and its stress can be about 2% low. HSE06 is a single point at r²SCAN's peak, on 32 k-points. Its stress is the slope of its energy along that path, with r²SCAN's change to the finer mesh added, so it only estimates its own peak. The runs had no spin, and at the highest stress a start from parallel moments found no lower state. r²SCAN's path was tested near its highest stress, and further back if it was unstable there. The test took the phonons by finite displacements (Phonopy), at the 6 wavevectors of a supercell of 30 atoms with 12 k-points, and long waves in every direction from the elastic constants under that stress. It misses instabilities at other wavevectors, and any that has healed by that strain. Wavevectors are in the conventional cell's reciprocal vectors. A long wave's stiffness isn't given where a phonon at Γ is imaginary. Gaps are those on the k-mesh. There is no spin–orbit coupling, zero-point motion or temperature.", "known_errors": "On the cases calculated so far, the main method missed its check against published measurements, most of them taken from abstracts or at second hand: a crystal's lowest limit in shear differed from the stress at an indenter's first pop-in by 38% (1.9 GPa) at the median of 22 crystals, and was the higher in 12, and the order was right in 83% of the pairs whose measurements differ by over 30%. In a sample of cases, a finer k-mesh with less smearing moved most peaks by under 1%, but several metals' by up to 7%. Where a curve pauses, the mesh can also decide whether that pause counts as the first peak, and so change the value severalfold. Single points in a second code, our DFT code, on the same structures gave most peak stresses within 2%, and all over 1 GPa within 6%. Where PBEsol's peak was estimated in the same way as HSE06's, as a test, it missed that functional's own by 1% at the median, but by over 10% in a few cases.", "doubts": ["Some of these results are doubtful; see the notes after them."], "peak_stress_GPa": {"r2SCAN": 14.0, "PBEsol": 13.0, "RPBE": 11.6, "HSE06": 15.3}, "agreement": "The methods span 3.7 GPa, or 27% of their mean size.", "strain_at_the_peak_percent": {"r2SCAN": 35.0, "PBEsol": 31.5, "RPBE": 35.0}, "how_the_path_ends": {"r2SCAN, PBEsol and RPBE": "The stress passes through a smooth peak."}, "earlier_instability": "In r²SCAN the path becomes unstable at very roughly 1.1% strain and 0.69 GPa, which is 5% of its highest stress, by a soft phonon at Γ. The tests place it only between 0.0 and 2.19 GPa. Beyond that the crystal would leave this path. It may fail there, or turn into a less symmetric form that carries more, which wasn't followed.", "peak_stress_over_modulus_under_this_load_r2SCAN": 0.223, "unstrained_crystal": {"space_group": "I4/mmm (139)", "conventional_cell_to_which_the_indices_refer": {"r2SCAN": {"a_ang": 3.895, "c_ang": 12.293}, "PBEsol": {"a_ang": 3.875, "c_ang": 12.157}, "RPBE": {"a_ang": 3.961, "c_ang": 12.577}}, "modulus_under_this_load_from_the_elastic_constants_r2SCAN_GPa": 63, "the_same_from_a_parabola_through_the_path's_first_three_points_r2SCAN_GPa": 63, "structure_r2SCAN": {"cell_ang": [[-1.947, -6.146, 1.947], [1.947, -6.146, -1.947], [1.947, 6.146, 1.947]], "atoms_ang": ["Bi 0.000 -4.333 0.000", "Bi 0.000 -7.960 0.000", "O 0.000 -3.073 1.947", "O 1.947 -3.073 0.000", "Se 0.000 0.000 0.000"]}}, "path_r2SCAN": {"columns": ["strain_percent", "stress_GPa", "energy_meV_per_atom", "volume_change_percent", "strain_along_z_percent", "the_O–O_bond_that_stretches_most_ang", "gap_eV"], "rows": ["0.0 | 0.0 | 0.0 | 0.0 | 0.0 | 2.754 | 0.83", "1.4 | 0.88 | 0.7 | 0.0 | 0.0 | 2.773 | 0.82", "3.5 | 2.19 | 4.5 | 0.1 | 0.1 | 2.803 | 0.78", "7.0 | 4.32 | 17.8 | 0.4 | 0.3 | 2.855 | 0.68", "10.5 | 6.36 | 39.7 | 0.9 | 0.8 | 2.908 | 0.54", "14.0 | 8.23 | 69.7 | 1.5 | 1.4 | 2.963 | 0.39", "17.5 | 9.95 | 107.6 | 2.1 | 2.2 | 3.019 | 0.23", "21.0 | 11.4 | 152.6 | 2.9 | 3.3 | 3.077 | 0.07", "24.5 | 12.6 | 204.0 | 3.6 | 4.6 | 3.135 | 0.0", "28.0 | 13.5 | 261.1 | 4.2 | 6.0 | 3.192 | 0.0", "31.5 | 14.0 | 322.3 | 4.8 | 7.6 | 3.25 | 0.0", "35.0 | 14.0 | 385.3 | 5.2 | 9.1 | 3.309 | 0.0", "38.5 | 13.8 | 449.1 | 5.4 | 10.6 | 3.368 | 0.0", "42.0 | 12.7 | 513.0 | 5.7 | 12.4 | 3.426 | 0.0"]}, "tests_of_stability_r2SCAN": {"columns": ["strain_percent", "lowest_phonon"], "rows": ["3.5 | 0.77i THz at Γ", "7.0 | 1.17i THz at Γ", "10.5 | 1.44i THz at Γ", "17.5 | 1.82i THz at Γ", "28.0 | 2.98i THz at Γ"]}, "path_PBEsol_strain_percent_and_stress_GPa": "0.0 0.0; 1.4 0.88; 3.5 2.19; 7.0 4.31; 10.5 6.3; 14.0 8.1; 17.5 9.71; 21.0 11.1; 24.5 12.1; 28.0 12.8; 31.5 13.0; 35.0 12.9; 38.5 10.2", "path_RPBE_strain_percent_and_stress_GPa": "0.0 0.0; 1.4 0.71; 3.5 1.77; 7.0 3.5; 10.5 5.15; 14.0 6.68; 17.5 8.07; 21.0 9.29; 24.5 10.3; 28.0 11.1; 31.5 11.4; 35.0 11.6; 38.5 11.3", "at_the_highest_stress_r2SCAN": {"space_group": "C2/m (12)", "stresses_xx_yy_zz_yz_xz_xy_GPa_tension_positive": [-0.02, 0.01, 0.02, 0.0, 14.0, 0.0], "bonds_in_the_cell_with_their_lengths_unstrained_and_here_ang": ["2 O–O: 2.75 to 3.31", "4 Bi–Se: 3.30 to 3.82", "1 Se–Se: 3.89 to 4.46", "4 Bi–O: 2.32 to 2.46", "4 Bi–O: 2.32 to 2.31", "1 Se–Se: 3.89 to 3.66", "4 Bi–Se: 3.30 to 3.10", "2 O–O: 2.75 to 2.44"], "structure": {"cell_ang": [[-1.146, -6.312, 2.125], [1.146, -6.312, -2.125], [2.509, 6.312, 2.125]], "atoms_ang": ["Bi 0.000 -4.374 0.000", "Bi 0.000 -8.250 0.000", "O 0.682 -3.343 2.125", "O 1.828 -2.969 0.000", "Se 0.000 0.000 0.000"]}}, "gaps_there_on_HSE06's_mesh_eV": {"HSE06": 0.0, "r2SCAN": 0.0}, "notes_on_the_results": {"doubts": ["HSE06's estimate is rough, since on its coarser k-mesh the same estimate of r²SCAN's own stress is 9% off."]}, "run_times": ["r²SCAN relaxation of the crystal, in VASP (5 atoms): 398 s on 16 vCPUs (AMD EPYC).", "r²SCAN relaxations along the path, in VASP, 2 runs (5 atoms): 765 to 1,221 s each on 16 vCPUs (AMD EPYC, Intel Xeon).", "r²SCAN single point at the peak, and a trial of moments, in VASP (5 atoms): 456 s on 16 vCPUs (AMD EPYC).", "HSE06 single point at the peak, in VASP (5 atoms): 812 s on 32 vCPUs (AMD EPYC).", "r²SCAN single point at the peak, in VASP (5 atoms): 43 s on 16 vCPUs (AMD EPYC).", "r²SCAN phonons and stiffness of the unstrained crystal, in VASP (20 atoms): 1,298 s on 32 vCPUs (AMD EPYC).", "r²SCAN phonons and stiffness of the strained crystal, in VASP, 5 runs (30 atoms): 1,993 to 3,059 s each on 32 vCPUs (AMD EPYC).", "PBEsol relaxation of the crystal, in VASP (5 atoms): 59 s on 16 vCPUs (Intel Xeon).", "PBEsol relaxations along the path, in VASP (5 atoms): 930 s on 16 vCPUs (AMD EPYC).", "RPBE relaxation of the crystal, in VASP (5 atoms): 72 s on 16 vCPUs (Intel Xeon).", "RPBE relaxations along the path, in VASP (5 atoms): 851 s on 16 vCPUs (AMD EPYC)."]}